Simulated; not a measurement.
{"formula": "ScV4Mn5", "space_group": "P4/mmm", "property": "magnetocrystalline anisotropy and orbital moments", "method": {"name": "r²SCAN with spin–orbit coupling, in the projected form, by second variation, summed by tetrahedra", "program": "dft", "known_error": "On 20 ferromagnetic metals in our tests, given their measured structures and orders, it had the measured easy direction for 16 and the anisotropy constant within a factor of two for 10, but another order can reverse its sign. r²SCAN has no unique form for spins that can tilt. On 60 random magnets with small cells, in the DFT code but with smearing, older PAW data and coarser k-meshes, the spin–orbit part in its multicollinear form, which we trust less, differed from the projected form's by a median of 21%, and had the other sign for 6. In the projected form, second variation came within 10% of self-consistent runs for 56 of the 58 of those that had both."}, "notes": ["The anisotropy field is 2K/M, the magnetic hardness is √(K/μ₀M²), and the bound on the energy product is for a coercivity as large as that field.", "The anisotropy is for 0 K, and includes the dipolar energy. We haven't tested the orbital moments against measurements.", "The remaining notes are on the crystal's structure and ground state.", "r²SCAN can give a metal moments that are too large, or that the real one lacks, and can choose the wrong order.", "r²SCAN's large moments on V or Mn made several metals' volumes over 5% too large in our tests."], "values": {"anisotropy_constant_MJ_per_m3": 0.13, "anisotropy_energy_meV_per_magnetic_atom": 0.013, "easy_axis": "c", "direction_is_clear_of_the_k_point_error": true, "anisotropy_field_T": 0.86, "magnetic_hardness_parameter": 1.07, "bound_on_the_energy_product_kJ_per_m3": 28, "spin_magnetisation_T": 0.38, "orbital_moments_μB": {"spins along c": {"Sc": 0.001, "V1": -0.023, "V2": -0.026, "Mn1": 0.009, "Mn2": 0.011, "Mn3": 0.01}, "spins along a": {"Sc": 0.002, "V1": -0.023, "V2": -0.025, "Mn1": 0.009, "Mn2": 0.01, "Mn3": 0.009}}}, "structure": {"cell": {"a": 3.043, "c": 15.765}, "sites": [["Sc", "1a", 0, 0, 0], ["V", "2g", 0, 0, 0.2146], ["V", "2g", 0, 0, 0.4056], ["Mn", "1d", 0.5, 0.5, 0.5], ["Mn", "2h", 0.5, 0.5, 0.1301], ["Mn", "2h", 0.5, 0.5, 0.3127]], "relaxed_in": "r²SCAN", "starting_structure": "a guess, made by putting other elements into a known structure and scaling its cell"}, "ground_state": {"method": "r²SCAN", "program": "dft", "energy_above_hull_meV_per_atom": 25, "magnetic_order": "ferrimagnetic"}, "notes_on_the_results": {"notes": ["In the calculated order, spins are opposed in all of the Mn2–V1 pairs at 2.53 Å and in all of the Mn3–V2 pairs at 2.60 Å. An element's sites are numbered as they come in the structure. The real crystal's pattern can be another.", "Spin–orbit coupling is added to the collinear state by second variation. In r²SCAN the spin moments within atomic spheres are Sc −0.40, V1 −2.04, V2 −2.12, Mn1 2.92, Mn2 3.23, Mn3 2.99 μB. The magnetic atoms are taken to be those of V1, V2, Mn1, Mn2 and Mn3.", "The easy axis is c. Spins at right angles to it, along a, cost 0.0130 meV per magnetic atom more, so K = 0.128 MJ/m³, to within about 0.011 from the k-points and how they are summed.", "In meV per magnetic atom, the energy along a less that along c is made of +0.0098 from spin–orbit coupling in second variation with smearing, +0.0022 from removing the smearing and +0.0010 from the dipolar fields between the atoms (without a sample's shape). Half the change in each element's spin–orbit energy is Sc +0.0011, V +0.0037, Mn +0.0047. That splits what two elements cause together equally between them, and would add up to the first part if second order were exact.", "Orbital moments are means over a site's atoms, projected on orthogonalised (Löwdin) atomic orbitals, in second variation, and positive where parallel to the atom's spin.", "The dipolar part is summed over the spin density of the run without spin–orbit coupling. It leaves out each atom's field on itself, taking an atom to be all the points that lie nearest to it. With touching spheres as the atoms, it would be +0.0024 meV per magnetic atom, in place of +0.0010.", "In its projected form, r²SCAN sees the spin density only along the direction that is being tested, so a tilt of the spins away from that direction has no exchange field.", "The finest k-mesh has 2,304 points. The directions' energies are summed on it by tetrahedra, which have no smearing but converge more slowly with the k-mesh. The density, the spin and orbital moments and the elements' shares have a Gaussian smearing of 0.1 eV. The PAW data and the cutoff, of 528 eV, are the defaults of the DFT code."]}, "run_times": {"this_property": ["r²SCAN single point (10 atoms, 288 k-points, spin-polarised): 22 s on 4 vCPUs (Intel Xeon).", "NumPy and SciPy, dipolar sum over the spin density: 6 s on 4 vCPUs (Intel Xeon).", "r²SCAN single point with force-theorem magnetic anisotropy, continued from the converged state (10 atoms, 288 k-points, 2,304-point k-mesh for the non-self-consistent bands, spin-polarised): 3.3 min on 4 vCPUs (Intel Xeon).", "Together these used 15 vCPU-minutes."]}}